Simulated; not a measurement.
{"formula": "SrMg2(AsO4)2", "space_group": "P-1", "property": "dielectric response", "method": {"name": "r²SCAN perturbation theory, at 0 K", "program": "dft", "known_error": "In our tests against measurements, in r²SCAN, electronic permittivities of main-group and closed-shell compounds were typically 4% too high (65 crystals), and static ones under 20 were 4% off (85, mostly measured at room temperature)."}, "notes": ["The indices and the reflectance, at normal incidence, hold well below the gap and above the vibrations, and the polarisability is by Clausius and Mossotti's relation. A single permittivity is a mean over directions, and the single index and the reflectance follow from the mean electronic permittivity. The principal indices are listed lowest first, and the birefringence is their spread.", "Tensors have x along a and y in the plane of a and b, and a Born tensor is that of the atom at its site's listed position, with a row for each direction of the field. An element's sites are numbered in the structure's order.", "The listed frequencies are harmonic, at Γ and transverse, with each degenerate set given once. Stability away from Γ wasn't calculated.", "The remaining notes are on the crystal's structure and ground state.", "The gap in r²SCAN is typically 20 to 30% too narrow, by our tests."], "structure": {"cell": {"a": 5.64, "b": 7.094, "c": 9.41, "alpha": 111.51, "beta": 100.95, "gamma": 98.58}, "sites": [["Sr", "2i", 0.2487, 0.2, 0.447], ["Mg", "2i", 0.1358, 0.8567, 0.0582], ["Mg", "2i", 0.4812, 0.3876, 0.1606], ["As", "2i", 0.103, 0.5779, 0.2579], ["As", "2i", 0.3455, 0.0238, 0.8019], ["O", "2i", 0.105, 0.9461, 0.8685], ["O", "2i", 0.1218, 0.399, 0.0833], ["O", "2i", 0.1562, 0.8178, 0.2614], ["O", "2i", 0.1706, 0.475, 0.7004], ["O", "2i", 0.2385, 0.9913, 0.6152], ["O", "2i", 0.3472, 0.5448, 0.3758], ["O", "2i", 0.4383, 0.1215, 0.1931], ["O", "2i", 0.4782, 0.7379, 0.0623]], "relaxed_in": "r²SCAN", "starting_structure": "a guess, made by putting other elements into another crystal's structure, and relaxing or resizing it with learned potentials"}, "values": {"static_permittivity": 8.12, "electronic_permittivity": 2.89, "ionic_permittivity": 5.23, "refractive_index": 1.7, "principal_refractive_indices": [1.686, 1.695, 1.716], "birefringence": 0.03, "reflectance_below_the_gap": 0.067, "electronic_polarisability_Å3_per_formula_unit": 15.4, "static_permittivity_tensor": [[9.3, -0.59, -0.1], [-0.59, 7.59, -0.14], [-0.1, -0.14, 7.47]], "electronic_permittivity_tensor": [[2.94, 0.02, 0.01], [0.02, 2.85, 0.01], [0.01, 0.01, 2.88]], "born_charges_e": [{"site": "Sr", "mean": 2.59, "tensor": [[2.44, 0.12, -0.08], [0.12, 2.57, 0.21], [0.04, 0.03, 2.77]]}, {"site": "Mg1", "mean": 2.11, "tensor": [[2.21, 0.01, -0.05], [0.16, 2.0, -0.38], [0.18, 0.01, 2.11]]}, {"site": "Mg2", "mean": 2.13, "tensor": [[2.28, -0.15, 0.14], [-0.11, 2.16, 0.19], [-0.23, 0.07, 1.95]]}, {"site": "As1", "mean": 3.27, "tensor": [[3.37, -0.03, 0.05], [-0.12, 3.37, 0.09], [0.04, 0.05, 3.09]]}, {"site": "As2", "mean": 3.25, "tensor": [[3.51, 0.02, 0.13], [0.04, 2.95, -0.14], [0.08, -0.09, 3.3]]}, {"site": "O1", "mean": -1.73, "tensor": [[-2.08, -0.23, 0.27], [-0.23, -1.54, 0.35], [0.24, 0.22, -1.58]]}, {"site": "O2", "mean": -1.64, "tensor": [[-1.48, 0.07, 0.04], [0.1, -1.48, -0.34], [0.14, -0.41, -1.96]]}, {"site": "O3", "mean": -1.67, "tensor": [[-1.28, 0.02, 0.05], [-0.03, -2.33, 0.04], [0.01, -0.04, -1.38]]}, {"site": "O4", "mean": -1.68, "tensor": [[-2.3, -0.25, 0.12], [-0.25, -1.33, -0.17], [0.16, -0.1, -1.4]]}, {"site": "O5", "mean": -1.58, "tensor": [[-1.39, -0.03, -0.17], [-0.01, -1.34, 0.36], [-0.18, 0.37, -2.01]]}, {"site": "O6", "mean": -1.7, "tensor": [[-1.87, 0.16, -0.36], [0.16, -1.55, 0.08], [-0.46, 0.14, -1.68]]}, {"site": "O7", "mean": -1.72, "tensor": [[-1.93, 0.36, 0.01], [0.34, -1.86, 0.07], [0.05, 0.07, -1.38]]}, {"site": "O8", "mean": -1.63, "tensor": [[-1.46, -0.07, -0.14], [-0.17, -1.61, -0.37], [-0.07, -0.31, -1.83]]}], "infrared_active_frequencies_cm-1": [97, 114, 128, 138, 158, 162, 190, 195, 211, 215, 229, 256, 274, 293, 308, 317, 332, 359, 368, 386, 406, 424, 442, 450, 456, 483, 507, 545, 781, 785, 798, 812, 840, 848, 871, 883], "permittivity_that_each_adds": [0.71, 0.53, 0.13, 0.29, 0.12, 0.3, 0.21, 0.05, 0.13, 0.03, 0.24, 0.28, 0.05, 0.28, 0.03, 0.26, 0.12, 0.11, 0.01, 0.06, 0.05, 0.13, 0.18, 0.08, 0.04, 0.16, 0.16, 0.03, 0.11, 0.07, 0.06, 0.03, 0.06, 0.04, 0.03, 0.05], "other_optical_frequencies_cm-1": [74, 102, 110, 119, 125, 136, 139, 154, 159, 176, 186, 219, 231, 238, 257, 270, 290, 310, 323, 340, 365, 368, 376, 408, 434, 441, 452, 484, 500, 520, 531, 772, 806, 817, 827, 842, 846, 879, 902], "highest_polar_longitudinal_frequency_cm-1": 925}, "ground_state": {"method": "r²SCAN", "program": "dft", "energy_above_hull_meV_per_atom": 0, "magnetic_order": "none"}, "notes_on_the_results": {"notes": ["Of the 5.23 that the ions add to the mean permittivity, 0.71 comes from the vibration at 97 cm⁻¹ (kinetic energy 63% Sr and 22% O) and 0.53 from that at 114 cm⁻¹ (66% Sr, 20% O and 10% As). The polar vibrations' mean frequency, weighted by what each adds and taken over inverse squares, is 166 cm⁻¹.", "The lowest optical vibration's kinetic energy is 55% Sr, 23% O and 16% As, and the highest one's 79% O and 21% As.", "The structure's symmetry forbids piezoelectricity."]}, "run_times": {"this_property": ["r²SCAN DFPT Γ-point phonons, permittivity and Born charges with their ground state (26 atoms, 36 k-points, further k-points of its own for the field's response): 92 s on 16 vCPUs (Intel Xeon)."]}}